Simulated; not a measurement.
{"formula": "Sr6TiO8", "space_group": "Fm-3m", "property": "orbital make-up of the electronic states", "method": {"name": "r²SCAN, with Löwdin's projections of the states", "program": "our DFT code", "known_error": "In our tests on 61 crystals, our DFT code and VASP agreed within 0.05 eV on a centre and 1 point on a share nine times in ten, but another choice of orbitals often changes a share by 10 to 60% of itself, and typically moves a centre by 0.1 eV, or by 0.3 for an early metal's d and 0.7 for a metal's p."}, "notes": ["Our DFT code projects the states on free atoms' orbitals, made orthogonal by Löwdin's method, and our own script averages over energy, so counts and shares are approximate.", "A shell's centre is the mean energy of the middle 80% of its filled states, over all its element's atoms, and its marks are the means around their 10% and 90% points. Its count includes its share of the bonds, so a formally empty shell has one too.", "What a shell has below the lowest energy that is counted, as in the 2s bands of N, O and F, is left out, so its count can be short.", "Energies are from the valence-band top, and states are counted down to −12 eV. A shell may have gaps between its marks, so its centre is a mean and needn't be a level. Weight in a distant band can pull a mark far out, and the centre too.", "The shares of the highest filled and the lowest empty state are means over any states that are degenerate with them. Those within 0.3 eV can differ, since a flatter band nearby can outweigh that state.", "The rest of the states lies in shells that aren't named, such as most elements' outer s, or in no orbital, as between the atoms. At the lowest empty state it is so large that the named shells are a poor description. Most metals' empty p shells aren't projected on, so their neighbours' counts and shares take in part of that weight.", "The empty d shell of Sr is projected on for the shares, and not for the counts.", "The d shell of Sr is wide enough to take in part of the neighbours' states, so its weight in the filled states can be too high.", "The remaining notes are on the crystal's structure and ground state.", "In a wide-gap oxide of Ti, V, Nb, Ta, Mo or W, the gap in r²SCAN is typically 0 to 15% below the measured edge of absorption, by our tests."], "structure": {"cell": {"a": 10.024}, "sites": [["Sr", "24d", 0, 0.25, 0.25], ["Ti", "4a", 0, 0, 0], ["O", "8c", 0.25, 0.25, 0.25], ["O", "24e", 0.203, 0, 0]], "relaxed_in": "r²SCAN", "starting_structure": "a guess, made by putting other elements into a structure that a learned potential had relaxed, and scaling its cell"}, "values": {"filled_shells": {"Ti 3d": {"electrons_per_atom": 2.0, "centre_eV": -2.1, "lower_mark_eV": -2.4, "upper_mark_eV": -1.6}, "O 2p": {"electrons_per_atom": 5.3, "centre_eV": -1.19, "lower_mark_eV": -2.3, "upper_mark_eV": -0.3}}, "shares_within_0.3_eV_of_the_valence_band_top_percent": {"O 2p": 93, "Sr 4d": 4, "the rest": 3}, "shares_within_0.3_eV_of_the_conduction_band_bottom_percent": {"Ti 3d": 66, "Sr 4d": 16, "O 2p": 12, "the rest": 6}, "shares_of_the_highest_filled_state_percent": {"O 2p": 95, "Sr 4d": 2, "the rest": 3}, "shares_of_the_lowest_empty_state_percent": {"Sr 4d": 32, "O 2p": 13, "the rest": 55}}, "ground_state": {"method": "r²SCAN", "program": "our DFT code", "energy_above_hull_meV_per_atom": 74, "magnetic_order": "none"}, "run_times": {"this_property": ["Our DFT code, r²SCAN single point with density of states, 2 runs (15 atoms, 5×5×5 k-mesh, 10×10×10 k-mesh for the density of states): 9 to 14 s each on 16 vCPUs (AMD EPYC).", "Of these, the runs added for the analysis of the shells (methods run: r²SCAN) used 3.7 vCPU-minutes.", "Of these, the runs added for the analysis of the band edges (methods run: r²SCAN) used 2.4 vCPU-minutes.", "A calculation may also rest on runs that weren't added for it."]}}